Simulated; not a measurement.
{"material": "Pm-3m NdZn(100) on Pnma CuSbS₂(001)", "family": "metals on semiconductors and insulators", "design": {"substrate": "CuSbS2", "film": "NdZn", "fit": 1}, "method": "One abrupt interface between two stoichiometric slabs in vacuum, at 0 K, with the film strained to the substrate. Indices are on the axes of each space group's standard setting. Each crystal was relaxed beforehand in r²SCAN+rVV10 in VASP. The learned potential PET-MAD ranked its faces and endings, and with D3 chose the arrangement, and but for magnetic metals and some other magnets set the film's thinning and inner displacements and each slab's far face, which DFT holds as they are. r²SCAN+rVV10 in our DFT code (PAW, 480 eV, dipole correction) relaxed up to 6 Å on each side of the interface, and the same atoms of each slab alone, for up to three pairs of endings. The values are those of the pair with the highest work of separation less the cost of its two cuts, which is the potential's less what the bare slabs gain in DFT. Band edges are those of the unstrained bulk crystals in HSE06, plus any spin–orbit shift from r²SCAN in VASP, lined up by the atoms' potentials in each slab's middle, and followed to the interface along any field there.", "check_against_measurements": {"summary": "The barriers were compared with published measurements on 249 pairs, whatever face was measured and with a pair's two barriers related by its measured gap, and were 0.45 eV off for electrons and 0.53 for holes (root mean square), with the largest misses on wide gaps. Their differences between two substrates under one metal beat predicting none, though for electrons only narrowly without the gaps of over 5 eV, but those between two metals on one substrate didn't: they were 0.44 eV off against 0.38, though 70% of those measured at 0.2 eV or more had the right sign. The works were compared with those of 62 pairs, mostly from liquid drops on ceramics or glass and then raised by 28% (the median by which the solid metals' calculated surface energies exceed their liquids' measured surface tensions), and were 0.76 J/m² too high on average, most of all on nitrides, SiC and diamond, and their differences were worse than predicting none (1.04 against 0.54 J/m²). The dipole is unchecked. Where two metals' barriers were calculated to differ by 0.65 eV or more, the measured difference was typically a third of that, so a ranking of metals is the calculation's, and may not hold in real contacts. The 25 electron barriers that were calculated at 0.6 eV or less, with 1.5 eV or more for holes, were 0.5 eV too low on average. About a fifth of the library was added after this comparison: most of its magnets, ordered alloys and semimetals, every crystal of over 24 atoms, and those with Pr, Nd or a noble gas. Eleven electron barriers with those metals, seven of them Cr's, were then 0.77 eV off, or 0.43 without Cr on BN, which was 2.2 eV too low. Three more were stopped unfinished.", "properties": {"electron barrier": {"bar": "missed, with an error in a change of substrate of 0.63 eV, against a bar of 0.40 and 1.31 for predicting no change", "least_change_taken_as_resolved": "0.65 eV"}, "hole barrier": {"bar": "missed, with an error in a change of substrate of 0.80 eV, against a bar of 0.40 and 1.71 for predicting no change", "least_change_taken_as_resolved": "0.8 eV"}}, "failed": {"a barrier's change between two metals on one substrate": "an error of 0.44 eV, against a bar of 0.40 and 0.38 for predicting no change", "work of separation": "an error in a change of 1.04 J/m², against a bar of 0.45 and 0.54 for predicting no change"}}, "known_limit": "Against measurements of liquid metals on crystals with a gap, this method's works of separation did worse than predicting no change. They are those of ideal, clean faces, and can be many times the measured ones, above all on diamond, SiC and nitrides.", "warnings": ["The 4f electrons of Nd are held in the core, as for a trivalent atom, by pslibrary's PAW files with an added f projector that was set by agreement with VASP.", "Nothing tests how far the two crystals would react in time, or whether this interface could be grown. Other faces, endings or oxygen contents can give very different values."], "caution": "Some of these results are doubtful; see the notes after them.", "substrate": {"formula": "CuSbS2", "space_group": "Pnma", "lattice_lengths_A": [6.042, 3.769, 14.415], "face": "(001)", "cells_in_the_ending": 1, "outer_planes_before_relaxing": "CuS, S at 1.2 Å, Sb at 1.7 Å", "on_the_relaxed_bare_face": "each element's outermost atom lies at a depth of 0.0 Å for S, 0.6 Å for Cu and 1.6 Å for Sb", "hse06_gap_eV": 1.64, "r2scan_rvv10_gap_without_spin_orbit_coupling_eV": 1.0, "spin_orbit_coupling_included": true, "bare_ionisation_energy_eV": 5.86, "bare_electron_affinity_eV": 4.22}, "film": {"formula": "NdZn", "space_group": "Pm-3m", "lattice_lengths_A": [3.652, 3.652, 3.652], "face": "(100)", "cells_in_the_ending": 1, "outer_planes_before_relaxing": "Nd, Zn at 1.8 Å", "on_the_relaxed_bare_face": "each element's outermost atom lies at a depth of 0.0 Å for Nd and 1.6 Å for Zn", "note": "The lattice lengths are the unstrained crystal's, and the bare levels the strained film's.", "bare_work_function_eV": 2.99}, "fit": "5 cells of NdZn(100) on 3 of CuSbS₂(001), with [010] along [010], in 68.3 Å² and 136 atoms; the film is strained by +3.2% and −0.7% in the plane and −1.9% along its normal", "values": {"electron_barrier_eV": 0.57, "hole_barrier_eV": 1.07, "work_of_separation_J_per_m2": 3.25, "shortest_distance_across_A": 2.48, "interface_dipole_eV": -1.8}, "standard_errors": {}, "definitions": {"electron_barrier_eV": "The substrate's conduction edge less the Fermi level.", "hole_barrier_eV": "The Fermi level less the substrate's valence edge.", "work_of_separation_J_per_m2": "The energy to part the interface into two relaxed slabs, with the film still strained.", "shortest_distance_across_A": "The shortest distance between an atom of the substrate and one of the film.", "interface_dipole_eV": "How far joining raises the film's levels against the substrate's, from where a common vacuum level puts them."}, "search": ["the learned potential PET-MAD, with D3's dispersion, relaxed 32 placings of 4 pairs of endings, and has a work of separation of 3.32 J/m² for this one", "CuSbS₂ ends, before relaxing and in one cell of its face, in CuS, S at 1.2 Å, Sb at 1.7 Å", "NdZn ends, before relaxing and in one cell of its face, in Nd, Zn at 1.8 Å", "the potential has no spin, and was given La in place of Nd"], "other_endings": [], "bonding": "shortest distance across 2.48 Å (Zn–S, the film's atom first); contacts within 1.17 times their covalent radii and 0.7 Å of both atoms' shortest: Zn–S 1.5 per nm² at 2.48 Å, Nd–S 27.8 per nm² at 2.72–3.12 Å, Nd–Cu 8.8 per nm² at 3.06–3.52 Å", "structure": {"cell_A": [[3.769, 0.0, 0.0], [0.0, 18.127, 0.0], [0.0, 0.0, 56.0]], "symbols": "S Cu S Sb Sb S Cu S S Cu S Sb Sb S Cu S S Cu S Sb Sb S Cu S S Cu S Sb Sb S Cu S S Cu S Sb Sb S Cu S S Cu S Sb Sb S Cu S S Cu S Sb Sb S Cu S S Cu S Sb Sb S Cu S S Cu S Sb Sb S Cu S S Cu S Sb Sb S Cu S S Cu S Sb Sb S Cu S S Cu S Sb Sb S Cu S Zn Nd Zn Nd Zn Nd Zn Nd Zn Nd Zn Nd Zn Nd Zn Nd Zn Nd Zn Nd Zn Nd Zn Nd Zn Nd Zn Nd Zn Nd Zn Nd Zn Nd Zn Nd Zn Nd Zn Nd", "substrate_atoms": 96, "positions_from_the_learned_potential_A": [[0.94, 2.34, 6.88], [0.94, 4.45, 7.55], [2.83, 5.47, 7.97], [2.83, 1.81, 8.52], [0.94, 4.44, 10.51], [0.94, 0.79, 10.97], [2.83, 1.51, 12.03], [2.83, 3.78, 12.12], [2.83, 0.76, 14.19], [2.83, 4.53, 14.27], [0.94, 3.77, 15.36], [0.94, 1.37, 15.84], [2.83, 4.67, 17.67], [2.83, 2.27, 18.16], [0.94, 1.52, 19.24], [0.94, 5.28, 19.33], [0.94, 2.26, 21.39], [0.94, 4.54, 21.48], [2.83, 5.29, 22.56], [2.83, 1.65, 23.05], [0.94, 4.39, 24.88], [0.94, 0.75, 25.36], [2.83, 1.51, 26.45], [2.83, 3.78, 26.53], [2.83, 0.76, 28.6], [2.83, 4.53, 28.69], [0.94, 3.85, 29.87], [2.8, 0.97, 30.99], [0.92, 5.12, 31.9], [0.95, 2.99, 33.96], [2.82, 1.84, 33.51], [1.08, 6.67, 35.21], [0.94, 8.39, 6.88], [0.94, 10.49, 7.55], [2.83, 11.51, 7.97], [2.83, 7.85, 8.52], [0.94, 10.48, 10.51], [0.94, 6.83, 10.97], [2.83, 7.55, 12.03], [2.83, 9.82, 12.12], [2.83, 6.8, 14.19], [2.83, 10.57, 14.27], [0.94, 9.82, 15.36], [0.94, 7.41, 15.84], [2.83, 10.71, 17.67], [2.83, 8.31, 18.16], [0.94, 7.56, 19.24], [0.94, 11.33, 19.33], [0.94, 8.31, 21.39], [0.94, 10.58, 21.48], [2.83, 11.33, 22.56], [2.83, 7.69, 23.05], [0.94, 10.43, 24.88], [0.94, 6.79, 25.36], [2.83, 7.55, 26.45], [2.83, 9.82, 26.53], [2.83, 6.8, 28.6], [2.83, 10.57, 28.69], [0.94, 9.96, 29.75], [0.94, 7.56, 30.1], [3.21, 11.29, 32.21], [3.01, 8.81, 32.72], [1.12, 7.9, 33.32], [1.11, 10.8, 35.61], [0.94, 14.43, 6.88], [0.94, 16.53, 7.55], [2.83, 17.56, 7.97], [2.83, 13.89, 8.52], [0.94, 16.53, 10.51], [0.94, 12.87, 10.97], [2.83, 13.59, 12.03], [2.83, 15.86, 12.12], [2.83, 12.84, 14.19], [2.83, 16.61, 14.27], [0.94, 15.86, 15.36], [0.94, 13.46, 15.84], [2.83, 16.76, 17.67], [2.83, 14.35, 18.16], [0.94, 13.6, 19.24], [0.94, 17.37, 19.33], [0.94, 14.35, 21.39], [0.94, 16.62, 21.48], [2.83, 17.38, 22.56], [2.83, 13.74, 23.05], [0.94, 16.48, 24.88], [0.94, 12.84, 25.36], [2.83, 13.59, 26.45], [2.83, 15.86, 26.53], [2.83, 12.84, 28.6], [2.83, 16.61, 28.69], [0.93, 15.84, 29.57], [0.96, 13.36, 30.26], [0.91, 17.06, 31.72], [2.67, 13.92, 34.09], [1.29, 12.14, 33.78], [2.63, 17.96, 34.66], [1.37, 14.06, 49.12], [3.25, 15.87, 47.42], [1.37, 14.06, 45.53], [3.25, 15.88, 43.64], [1.36, 14.07, 41.85], [3.31, 15.81, 40.01], [1.32, 14.74, 37.91], [0.77, 15.81, 34.95], [1.37, 10.43, 49.12], [3.25, 12.25, 47.42], [1.37, 10.44, 45.53], [3.25, 12.25, 43.64], [1.36, 10.44, 41.85], [3.32, 12.28, 40.01], [1.26, 10.34, 38.19], [2.99, 12.66, 36.65], [1.37, 6.81, 49.12], [3.25, 8.62, 47.42], [1.37, 6.81, 45.53], [3.25, 8.63, 43.64], [1.36, 6.81, 41.85], [3.12, 8.54, 39.89], [1.3, 6.66, 37.93], [3.0, 8.71, 35.82], [1.37, 3.18, 49.12], [3.25, 5.0, 47.42], [1.37, 3.19, 45.53], [3.25, 5.0, 43.64], [1.36, 3.19, 41.85], [3.25, 5.03, 39.91], [1.37, 3.61, 37.98], [2.91, 4.61, 35.43], [1.37, 17.68, 49.12], [3.25, 1.37, 47.42], [1.37, 17.69, 45.53], [3.25, 1.38, 43.64], [1.36, 17.69, 41.85], [3.16, 1.47, 39.89], [1.47, 17.43, 38.34], [0.69, 1.27, 36.26]], "relaxed_positions_A": [[0.94, 2.34, 6.88], [0.94, 4.45, 7.55], [2.83, 5.47, 7.97], [2.83, 1.81, 8.52], [0.94, 4.44, 10.51], [0.94, 0.79, 10.97], [2.83, 1.51, 12.03], [2.83, 3.78, 12.12], [2.83, 0.76, 14.19], [2.83, 4.53, 14.27], [0.94, 3.77, 15.36], [0.94, 1.37, 15.84], [2.83, 4.67, 17.67], [2.83, 2.27, 18.16], [0.94, 1.52, 19.24], [0.94, 5.28, 19.33], [0.94, 2.26, 21.39], [0.94, 4.54, 21.48], [2.83, 5.29, 22.56], [2.83, 1.65, 23.05], [0.94, 4.39, 24.88], [0.94, 0.75, 25.36], [2.83, 1.51, 26.45], [2.83, 3.78, 26.53], [2.83, 0.76, 28.6], [2.83, 4.53, 28.69], [0.93, 3.78, 29.86], [2.71, 0.99, 31.01], [0.87, 4.97, 31.92], [0.83, 3.13, 33.95], [2.7, 1.91, 33.6], [1.1, 6.6, 35.25], [0.94, 8.39, 6.88], [0.94, 10.49, 7.55], [2.83, 11.51, 7.97], [2.83, 7.85, 8.52], [0.94, 10.48, 10.51], [0.94, 6.83, 10.97], [2.83, 7.55, 12.03], [2.83, 9.82, 12.12], [2.83, 6.8, 14.19], [2.83, 10.57, 14.27], [0.94, 9.82, 15.36], [0.94, 7.41, 15.84], [2.83, 10.71, 17.67], [2.83, 8.31, 18.16], [0.94, 7.56, 19.24], [0.94, 11.33, 19.33], [0.94, 8.31, 21.39], [0.94, 10.58, 21.48], [2.83, 11.33, 22.56], [2.83, 7.69, 23.05], [0.94, 10.43, 24.88], [0.94, 6.79, 25.36], [2.83, 7.55, 26.45], [2.83, 9.82, 26.53], [2.83, 6.8, 28.6], [2.83, 10.57, 28.69], [0.96, 9.94, 29.71], [0.95, 7.59, 30.15], [3.15, 11.27, 32.25], [3.05, 8.79, 32.77], [1.17, 7.84, 33.37], [1.17, 10.64, 35.53], [0.94, 14.43, 6.88], [0.94, 16.53, 7.55], [2.83, 17.56, 7.97], [2.83, 13.89, 8.52], [0.94, 16.53, 10.51], [0.94, 12.87, 10.97], [2.83, 13.59, 12.03], [2.83, 15.86, 12.12], [2.83, 12.84, 14.19], [2.83, 16.61, 14.27], [0.94, 15.86, 15.36], [0.94, 13.46, 15.84], [2.83, 16.76, 17.67], [2.83, 14.35, 18.16], [0.94, 13.6, 19.24], [0.94, 17.37, 19.33], [0.94, 14.35, 21.39], [0.94, 16.62, 21.48], [2.83, 17.38, 22.56], [2.83, 13.74, 23.05], [0.94, 16.48, 24.88], [0.94, 12.84, 25.36], [2.83, 13.59, 26.45], [2.83, 15.86, 26.53], [2.83, 12.84, 28.6], [2.83, 16.61, 28.69], [0.93, 15.87, 29.65], [0.97, 13.41, 30.33], [0.82, 17.14, 31.8], [2.24, 14.17, 34.05], [1.26, 12.1, 33.73], [2.37, 18.04, 34.63], [1.31, 14.12, 48.83], [3.2, 15.94, 47.13], [1.31, 14.13, 45.25], [3.19, 15.94, 43.36], [1.31, 14.13, 41.56], [3.34, 15.97, 39.77], [1.31, 14.3, 38.02], [0.44, 15.95, 35.05], [1.31, 10.5, 48.83], [3.2, 12.31, 47.13], [1.31, 10.5, 45.25], [3.19, 12.32, 43.36], [1.31, 10.51, 41.56], [3.19, 12.32, 39.81], [1.27, 10.41, 38.0], [3.07, 12.53, 36.16], [1.31, 6.87, 48.83], [3.2, 8.69, 47.13], [1.31, 6.88, 45.25], [3.19, 8.69, 43.36], [1.31, 6.88, 41.56], [3.14, 8.63, 39.69], [1.28, 6.67, 37.91], [3.05, 8.6, 35.88], [1.31, 3.25, 48.83], [3.2, 5.06, 47.13], [1.31, 3.25, 45.25], [3.19, 5.07, 43.36], [1.31, 3.26, 41.56], [3.23, 5.09, 39.81], [1.28, 3.53, 38.02], [2.91, 4.61, 35.73], [1.31, 17.75, 48.83], [3.2, 1.44, 47.13], [1.31, 17.75, 45.25], [3.19, 1.44, 43.36], [1.31, 17.76, 41.56], [2.97, 1.44, 39.64], [1.56, 17.13, 37.79], [0.5, 1.26, 36.27]], "largest_force_eV_per_A": 0.072}, "notes_on_the_results": {"warnings": ["The joined cell has rearranged, moving an atom of S in CuSbS₂ by 2.4 Å and an atom of Nd in NdZn by 1.5 Å, and another search could end elsewhere.", "The crystals have begun to react or mix, and the values include that. These atoms have lost at least half of their shortest bonds to their own crystal, and are bonded to the other: 3 S of CuSbS₂ (from Sb to Nd), 1 S of CuSbS₂ (from Sb to Zn) and 1 Sb of CuSbS₂ (from S to Nd)."]}, "run_times": ["structure search with the learned potential PET-MAD and D3 (136 atoms): 506 s on 16 vCPUs (AMD EPYC).", "r²SCAN+rVV10 potentials and edges of a bulk crystal in our DFT code (16 atoms): 7 s on 16 vCPUs (AMD EPYC).", "HSE06 band edges of a bulk crystal in our DFT code (16 atoms): 11 s on 16 vCPUs (AMD EPYC).", "r²SCAN+rVV10 relaxation of a slab in our DFT code, 2 runs (96 to 136 atoms): 179 to 1,013 s each on 16 vCPUs (AMD EPYC, Intel Xeon).", "r²SCAN+rVV10 single point of a slab in our DFT code, 2 runs (96 to 136 atoms): 210 to 511 s each on 16 vCPUs (AMD EPYC, Intel Xeon).", "r²SCAN+rVV10 relaxation of a slab in our DFT code (40 atoms): 249 s on 16 vCPUs (Intel Xeon).", "r²SCAN+rVV10 single point of a slab in our DFT code (40 atoms): 180 s on 16 vCPUs (Intel Xeon)."]}